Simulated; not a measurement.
{"formula": "Fr2HoAgBr6", "space_group": "Fm-3m", "property": "effective masses", "method": {"name": "r²SCAN+rVV10 without spin–orbit coupling or phonons, as the bare bands' conductivity masses, averaged over each edge's carriers at 300 K", "program": "Our DFT code and BoltzTraP2 26.3.1", "known_error": "We have no test with 4f electrons in the core, and in our tests against HSE06 with spin–orbit coupling, r²SCAN's mean masses were 8% off for the electrons of 12 semiconductors and 13% off for the holes of nine, which were mostly too light."}, "notes": ["The distance to the next band is the least at one k-point, among the states within 0.1 eV of the edge.", "Spin–orbit coupling on its heavy atoms can change the masses markedly.", "Real 4f levels, which are left out, can lie within the gap, and then take the place of a band edge.", "Spin–orbit coupling splits a degenerate valence top, and in our tests on nine cubic crystals made the holes' density-of-states mass 1.8 times lighter.", "The remaining notes are on the crystal's structure and ground state.", "Nearly all the compounds of Fr from which the hull is built are copies of like elements' compounds, so a missing competing phase is likelier than usual.", "Ho is calculated as trivalent, with its 4f electrons held in the core, so their moment and levels are left out. Its PAW file is pslibrary's, regenerated with an added f projector that was set by agreement with VASP.", "r²SCAN+rVV10 puts Cu's and Ag's filled d levels too high, so such a compound's gap is typically 1 to 2 eV too narrow, and can close.", "The ground state's values with spin–orbit coupling are our DFT code's without it, plus the changes that VASP finds in r²SCAN, since our DFT code can't add it with our PAW files that hold 4f electrons in the core."], "structure": {"cell": {"a": 11.163}, "sites": [["Fr", "8c", 0.25, 0.25, 0.25], ["Ag", "4a", 0, 0, 0], ["Ho", "4b", 0.5, 0.5, 0.5], ["Br", "24e", 0.253, 0, 0]], "relaxed_in": "r²SCAN+rVV10", "starting_structure": "a guess, made by putting other elements into another crystal's structure, with its cell estimated from like compounds, by learned potentials and a fit to DFT's volumes"}, "values": {"electron_mass_mₑ": 0.3, "electron_density_of_states_mass_mₑ": 0.29, "effective_density_of_conduction_states_at_300_K_per_cm3": 3.9e+18, "conduction_bottom_at": "Γ", "distance_to_the_next_conduction_band_eV": 0.47, "hole_mass_mₑ": 0.84, "hole_density_of_states_mass_mₑ": 6.9, "effective_density_of_valence_states_at_300_K_per_cm3": 4.6e+20, "valence_top_at": "L", "distance_to_the_next_valence_band_eV": 0.0}, "ground_state": {"method": "r²SCAN+rVV10", "program": "our DFT code", "energy_above_hull_meV_per_atom": 0, "magnetic_order_without_4f_moments": "none"}, "notes_on_the_results": {"notes": ["Two bands meet at the valence top, to within 5 meV."]}, "run_times": {"this_property": ["Our DFT code, r²SCAN+rVV10 single point with band energies, 2 runs (10 atoms, 3×3×3 k-mesh): 26 s (bands at 1 k-point) and 28 s (bands at 16 k-points) on 4 vCPUs (Intel Xeon).", "Our DFT code, r²SCAN+rVV10 single point with band energies, 5 runs (10 atoms, 3×3×3 k-mesh): from 18 s (bands at 96 k-points) to 47 s (bands at 320 k-points) on 16 vCPUs (Intel Xeon), summing to 2.7 min.", "BoltzTraP2, band interpolation and Boltzmann transport (10 atoms, 3 bands, 440 irreducible k-points): 7 s on 4 vCPUs (AMD EPYC).", "Together these used 47 vCPU-minutes."]}}